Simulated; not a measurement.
{"property": "local vibrational modes of a defect", "host": "β-Ga₂O₃", "formula": "Ga2O3", "defect": "C on a site of O", "symbol": "C_O", "charge": "-1", "space_group_of_the_host": "C2/m", "series": ["Local modes of an atom on a site of O in β-Ga₂O₃", "Local modes of C_O in β-Ga₂O₃, by charge", "Local modes of C_O(-1) across hosts"], "method": "Every value is calculated by DFT, and not measured, in the plane-wave PAW program VASP 6.6.1, and is in the meta-GGA r²SCAN unless it's under another method's name. The cell has 80 sites, on the lattice of r²SCAN in our DFT code, with one mean-value k-point, a cutoff of 500 eV and the PAW files C_GW_new, Ga_d_GW and O_GW_new. Its charge has a uniform background, and its forces no correction for that. Each run began with a rough one in PBEsol, from neutral atoms, whose mismatch in charge can set off a BRMIX warning there. The form and spin that it starts from were the lowest at this charge in HSE06, in a search of many sites, shapes and spins in our DFT code, on an earlier build, in which this charge is stable for some Fermi levels. That leaves out states whose carrier spreads into the host's bands. Such a search misses a lower form in about 4% of cases. r²SCAN relaxed that start, and moved the light atom (C#1) by ±0.02 Å along three axes. The other force constants began as the perfect supercell's in r²SCAN, with guessed springs for new bonds. Those that a local mode needs were then calculated, by further moves along it, until at least 95% of it lay along calculated moves. That analysis is by our own code. To compare methods, the screened hybrid HSE06 and the GGAs PBEsol and RPBE were each set to relax the defect in that cell, and to move it there along the highest of those modes, up to three (only the highest of a degenerate set), allowing for a small change in their shape. All keep that one lattice. Each method's own would change its values. There is no dispersion term, spin–orbit coupling, temperature or zero-point expansion of the lattice.", "lab_check": "For modes of heavier atoms, r²SCAN passed a check against 45 measured lines in semiconductors, with none in an oxide. It found no mode for one. Its harmonic values of the rest were 2.0% off on average and 9% at worst, and its changes between defects in one host were 8% off, with the right sign in 269 of the 270 that were over 3%. HSE06 was about 2% off, and PBEsol and RPBE 3 to 4% too low. Over both H and heavier atoms, 45 isotope shifts were 4.6% off. Most of the measured lines were read in abstracts, reviews and tables, and no mode in a gap of the host's bands was among them.", "known_error": "In 95 defects in oxides, nitrides and other crystals with wide gaps, a cell of about twice this size changed local modes by 0.5% on average and 2.6% at most, but for one that relaxed otherwise. A 2×2×2 k-mesh changed those of about 120 defects by 0.2% on average and 3% at most. Harder PAW files at 950 eV changed 115 defects' modes by 0.5% on average and 7% at most. Moving every atom changed three defects' by at most 0.2%. A mode near a band's edge can count as local in one cell and not in another, and one can be missed if it's weakly localised, above all in a gap, or if it lies mostly on a displaced neighbour. Under 1,000 cm⁻¹ HSE06's values, which come from its forces, are now and then rough. ", "definitions": "A local mode here lies outside the perfect crystal's phonon bands (over 1% above their top, or in a gap and 2.5% clear of them), and has at least 30% of its kinetic energy on the light atoms and their neighbours. The defect's other atoms may have modes of their own, which are given apart, and only where they were calculated and lie over 2% above the bands. The point group is that of the atoms within about 3 Å of the defect, to 0.05 Å. Modes that it makes degenerate are given as one, at their mean, since the cell's shape and its k-points can split them, and can lower the point group too. Wavenumbers are harmonic unless they're called anharmonic, and are for each element's commonest isotope. Whether a mode shows in infrared absorption or Raman scattering isn't calculated. A light atom's force constants and own wavenumbers are with every other atom held, along its three principal axes, and aren't lines of a spectrum. Its quartiles are those of the wavenumbers among which its kinetic energy along that axis is shared once all atoms move. Inside the host's bands these are rough, since they rest mostly on the perfect crystal's force constants, and are no sharp lines. A small v is a vacancy.", "structure_in_r²SCAN": {"shape": "One C lies on a 3-fold site of O, with 3 Ga at 1.87 to 1.90 Å.", "point_group": "Cs", "atoms_Å": {"C#1": "0.000 0.000 0.000", "Ga#2": "1.042 1.520 0.304", "Ga#3": "1.039 -1.522 0.309", "Ga#4": "-1.883 -0.003 -0.255"}, "largest_force_left_eV/Å": 0.005}, "electrons_in_r²SCAN": {"net_spin_μB": 1, "moments_in_the_atoms'_spheres_μB": {"C#1": 0.47}, "least_gap_within_one_spin_at_the_k_point_eV": 2.24, "energies_of_other_net_spins_above_it_unrelaxed_eV": {"3 μB": 3.41}}, "top_of_the_host's_phonon_bands_in_r²SCAN": "809 cm⁻¹, from the force constants of a perfect cell of 170 sites. Those lack the long-range field of the longest longitudinal optical waves, which may lie higher, or in a gap. Without that field a gap among the optical bands can also close, and a mode in it then isn't listed.", "local_modes": [{"r²SCAN_wavenumber_cm⁻¹": 901, "degeneracy": 1, "lies": "11% above the host's phonon bands", "shares_of_its_kinetic_energy": {"C#1": 0.9, "Ga#4": 0.04}, "moves_for_a_longest_of_1": {"C#1": "0.98 0.04 0.20", "Ga#2": "-0.03 -0.05 -0.01", "Ga#3": "-0.03 0.04 -0.01", "Ga#4": "-0.09 0.00 -0.01"}, "changes_of_bonds_with_those_moves": {"C#1–Ga#2": -0.67, "C#1–Ga#3": -0.6, "C#1–Ga#4": 1.08}, "isotopes_in_r²SCAN": [{"change": "¹³C in place of ¹²C at C#1", "wavenumber_cm⁻¹": 870, "shift_cm⁻¹": -31.8}], "by_method_cm⁻¹": {"r²SCAN": 901, "HSE06": 902, "PBEsol": 880, "RPBE": 897}, "methods'_range_as_%_of_their_mean": 2.5}, {"r²SCAN_wavenumber_cm⁻¹": 859, "degeneracy": 1, "lies": "6% above the host's phonon bands", "shares_of_its_kinetic_energy": {"C#1": 0.88, "Ga#3": 0.04, "Ga#2": 0.04}, "moves_for_a_longest_of_1": {"C#1": "-0.04 1.00 -0.01", "Ga#2": "-0.05 -0.07 -0.01", "Ga#3": "0.05 -0.07 0.02"}, "changes_of_bonds_with_those_moves": {"C#1–Ga#2": -0.88, "C#1–Ga#3": 0.92}, "isotopes_in_r²SCAN": [{"change": "¹³C in place of ¹²C at C#1", "wavenumber_cm⁻¹": 829, "shift_cm⁻¹": -29.4}], "by_method_cm⁻¹": {"r²SCAN": 859, "HSE06": 861, "PBEsol": 837, "RPBE": 847}, "methods'_range_as_%_of_their_mean": 2.8}], "light_atoms_in_r²SCAN": [{"atom": "C#1", "neighbours_Å": {"Ga#2": 1.868, "Ga#3": 1.869, "Ga#4": 1.901}, "principal_axes": [{"axis": "0.98 0.03 0.20", "force_constant_eV/Å²": 32.8, "own_wavenumber_cm⁻¹": 862, "quartiles_cm⁻¹": [900, 900, 900]}, {"axis": "0.03 -1.00 0.01", "force_constant_eV/Å²": 29.4, "own_wavenumber_cm⁻¹": 816, "quartiles_cm⁻¹": [860, 860, 860]}, {"axis": "0.20 0.00 -0.98", "force_constant_eV/Å²": 5.28, "own_wavenumber_cm⁻¹": 346, "quartiles_cm⁻¹": [260, 340, 380]}]}], "bonds_by_method_Å": {"mean from C#1 to Ga#2, Ga#3 and Ga#4": {"r²SCAN": 1.879, "HSE06": 1.879, "PBEsol": 1.877, "RPBE": 1.876}}, "host_crystal": {"primitive_cell_Å": ["0.0000 3.0398 0.0000", "-1.3888 0.0000 5.6410", "6.1283 -1.5199 0.0022"], "supercell_matrices": {"80 sites": [[-1, 1, -1], [2, 0, -1], [-3, -1, -1]]}}, "run_times": ["r²SCAN relaxation, force constants and local modes, in VASP, in the small cell (80 atoms): 3,535 s on 16 vCPUs (Intel Xeon).", "HSE06 relaxation and displacements, in VASP, in the small cell (80 atoms): 6,202 s on 32 vCPUs (Intel Xeon).", "PBEsol relaxation and displacements, in VASP, in the small cell (80 atoms): 2,725 s on 16 vCPUs (AMD EPYC).", "RPBE relaxation and displacements, in VASP, in the small cell (80 atoms): 1,090 s on 16 vCPUs (AMD EPYC).", "r²SCAN single point at another spin, in VASP, in the small cell (80 atoms): 443 s on 16 vCPUs (AMD EPYC)."]}